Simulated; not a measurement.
{"material": "P6₃/mmc PtSn(10-10) on Cmcm KCuO₂(110)", "family": "metals on semiconductors and insulators", "design": {"substrate": "KCuO2", "film": "PtSn", "fit": 1}, "method": "One abrupt interface between two stoichiometric slabs in vacuum, at 0 K, with the film strained to the substrate. Indices are on the axes of each space group's standard setting. Each crystal was relaxed beforehand in r²SCAN+rVV10 in VASP. The learned potential PET-MAD ranked its faces and endings, and with D3 chose the arrangement, and but for magnetic metals and some other magnets set the film's thinning and inner displacements and each slab's far face, which DFT holds as they are. r²SCAN+rVV10 in our DFT code (PAW, 480 eV, dipole correction) relaxed up to 6 Å on each side of the interface, and the same atoms of each slab alone, for up to three pairs of endings. The values are those of the pair with the highest work of separation less the cost of its two cuts, which is the potential's less what the bare slabs gain in DFT. Band edges are those of the unstrained bulk crystals in HSE06, plus any spin–orbit shift from r²SCAN in VASP, lined up by the atoms' potentials in each slab's middle, and followed to the interface along any field there.", "check_against_measurements": {"summary": "The barriers were compared with published measurements on 249 pairs, whatever face was measured and with a pair's two barriers related by its measured gap, and were 0.45 eV off for electrons and 0.53 for holes (root mean square), with the largest misses on wide gaps. Their differences between two substrates under one metal beat predicting none, though for electrons only narrowly without the gaps of over 5 eV, but those between two metals on one substrate didn't: they were 0.44 eV off against 0.38, though 70% of those measured at 0.2 eV or more had the right sign. The works were compared with those of 62 pairs, mostly from liquid drops on ceramics or glass and then raised by 28% (the median by which the solid metals' calculated surface energies exceed their liquids' measured surface tensions), and were 0.76 J/m² too high on average, most of all on nitrides, SiC and diamond, and their differences were worse than predicting none (1.04 against 0.54 J/m²). The dipole is unchecked. Where two metals' barriers were calculated to differ by 0.65 eV or more, the measured difference was typically a third of that, so a ranking of metals is the calculation's, and may not hold in real contacts. The 25 electron barriers that were calculated at 0.6 eV or less, with 1.5 eV or more for holes, were 0.5 eV too low on average. About a fifth of the library was added after this comparison: most of its magnets, ordered alloys and semimetals, every crystal of over 24 atoms, and those with Pr, Nd or a noble gas. Eleven electron barriers with those metals, seven of them Cr's, were then 0.77 eV off, or 0.43 without Cr on BN, which was 2.2 eV too low. Three more were stopped unfinished.", "properties": {"electron barrier": {"bar": "missed, with an error in a change of substrate of 0.63 eV, against a bar of 0.40 and 1.31 for predicting no change", "least_change_taken_as_resolved": "0.65 eV"}, "hole barrier": {"bar": "missed, with an error in a change of substrate of 0.80 eV, against a bar of 0.40 and 1.71 for predicting no change", "least_change_taken_as_resolved": "0.8 eV"}}, "failed": {"a barrier's change between two metals on one substrate": "an error of 0.44 eV, against a bar of 0.40 and 0.38 for predicting no change", "work of separation": "an error in a change of 1.04 J/m², against a bar of 0.45 and 0.54 for predicting no change"}}, "known_limit": "Against measurements of liquid metals on crystals with a gap, this method's works of separation did worse than predicting no change. They are those of ideal, clean faces, and can be many times the measured ones, above all on diamond, SiC and nitrides. Our DFT code often warns that a k-mesh, which is shifted off Γ, lacks the crystal's symmetry. For 107 bulk crystals with that warning, the HSE06 gaps were within 0.1 eV of VASP's. Its effect on the slabs is untested.", "warnings": ["Nothing tests how far the two crystals would react in time, or whether this interface could be grown. Other faces, endings or oxygen contents can give very different values."], "caution": "Some of these results are doubtful; see the notes after them.", "substrate": {"formula": "KCuO2", "space_group": "Cmcm", "lattice_lengths_A": [4.301, 11.591, 5.406], "face": "(110)", "cells_in_the_ending": 1, "outer_planes_before_relaxing": "K, O₂ at 0.8 Å, Cu₂ at 1.2 Å, O₂ at 1.6 Å", "on_the_relaxed_bare_face": "each element's outermost atom lies at a depth of 0.0 Å for K, 0.9 Å for O and 1.1 Å for Cu", "hse06_gap_eV": 2.94, "r2scan_rvv10_gap_without_spin_orbit_coupling_eV": 1.23, "spin_orbit_coupling_included": true, "bare_ionisation_energy_eV": 5.12, "bare_electron_affinity_eV": 2.18}, "film": {"formula": "PtSn", "space_group": "P6_3/mmc", "lattice_lengths_A": [4.128, 4.128, 5.466], "face": "(10-10)", "cells_in_the_ending": 1, "outer_planes_before_relaxing": "Sn, Pt₂ at 1.2 Å, Sn at 2.4 Å", "on_the_relaxed_bare_face": "each element's outermost atom lies at a depth of 0.0 Å for Sn and 1.2 Å for Pt", "note": "The lattice lengths are the unstrained crystal's, and the bare levels the strained film's.", "bare_work_function_eV": 4.54}, "fit": "3 cells of PtSn(10-10) on 2 of KCuO₂(110), with [0001] along [001], in 66.8 Å² and 144 atoms; the film is strained by −0.2% and −1.1% in the plane and +0.7% along its normal", "values": {"electron_barrier_eV": 0.55, "hole_barrier_eV": 2.39, "work_of_separation_J_per_m2": 0.76, "shortest_distance_across_A": 2.19, "interface_dipole_eV": 1.81}, "standard_errors": {"electron_barrier_eV": 0.2, "hole_barrier_eV": 0.2, "interface_dipole_eV": 0.2}, "definitions": {"electron_barrier_eV": "The substrate's conduction edge less the Fermi level.", "hole_barrier_eV": "The Fermi level less the substrate's valence edge.", "work_of_separation_J_per_m2": "The energy to part the interface into two relaxed slabs, with the film still strained.", "shortest_distance_across_A": "The shortest distance between an atom of the substrate and one of the film.", "interface_dipole_eV": "How far joining raises the film's levels against the substrate's, from where a common vacuum level puts them.", "standard_errors": "Rough allowances for tied endings, a field in a slab, charge in r²SCAN's bands or a semimetal's gap on the k-mesh. They aren't statistical, and leave out the method's own error."}, "search": ["the learned potential PET-MAD, with D3's dispersion, relaxed 32 placings, and has a work of separation of 0.85 J/m² for this one", "KCuO₂ ends, before relaxing and in one cell of its face, in K, O₂ at 0.8 Å, Cu₂ at 1.2 Å, O₂ at 1.6 Å", "PtSn ends, before relaxing and in one cell of its face, in Sn, Pt₂ at 1.2 Å, Sn at 2.4 Å"], "other_endings": [], "bonding": "shortest distance across 2.19 Å (Sn–O, the film's atom first); contacts within 1.17 times their covalent radii and 0.7 Å of both atoms' shortest: Sn–O 6.0 per nm² at 2.19 Å, Sn–Cu 1.5 per nm² at 2.74 Å, Pt–K 6.0 per nm² at 3.32–3.41 Å, Sn–K 3.0 per nm² at 3.53 Å", "structure": {"cell_A": [[5.406, 0.0, 0.0], [0.0, 12.363, 0.0], [0.0, 0.0, 50.4]], "symbols": "K O O Cu Cu O O K K O O Cu Cu O O K K O O Cu Cu O O K K O O Cu Cu O O K K O O Cu Cu O O K K O O Cu Cu O O K K O O Cu Cu O O K K O O Cu Cu O O K K O O Cu Cu O O K K O O Cu Cu O O K K O O Cu Cu O O K K O O Cu Cu O O K Sn Pt Pt Sn Sn Pt Pt Sn Sn Pt Pt Sn Sn Pt Pt Sn Sn Pt Pt Sn Sn Pt Pt Sn Sn Pt Pt Sn Sn Pt Pt Sn Sn Pt Pt Sn Sn Pt Pt Sn Sn Pt Pt Sn Sn Pt Pt Sn", "substrate_atoms": 96, "positions_from_the_learned_potential_A": [[4.06, 0.86, 6.74], [2.69, 5.05, 7.63], [0.02, 5.05, 7.63], [4.06, 3.89, 7.88], [1.35, 3.85, 7.87], [2.72, 2.69, 8.17], [5.4, 2.68, 8.16], [1.35, 0.64, 9.18], [4.06, 2.69, 10.75], [2.68, 0.6, 11.61], [0.03, 0.6, 11.61], [4.05, 5.66, 12.02], [1.35, 5.6, 12.04], [2.73, 4.48, 12.46], [5.38, 4.48, 12.46], [1.35, 2.37, 13.24], [4.05, 4.21, 14.85], [2.68, 2.09, 15.64], [0.03, 2.09, 15.64], [4.05, 0.97, 16.05], [1.35, 0.92, 16.07], [2.73, 5.98, 16.49], [5.38, 5.98, 16.49], [1.35, 3.86, 17.28], [4.05, 5.7, 18.89], [2.68, 3.59, 19.67], [0.03, 3.59, 19.67], [4.05, 2.47, 20.09], [1.35, 2.41, 20.11], [2.73, 1.29, 20.52], [5.38, 1.29, 20.52], [1.35, 5.36, 21.31], [4.05, 1.02, 22.92], [2.68, 5.08, 23.7], [0.03, 5.08, 23.7], [4.05, 3.96, 24.12], [1.35, 3.91, 24.14], [2.72, 2.81, 24.63], [5.38, 2.81, 24.63], [1.35, 0.63, 25.4], [4.06, 2.56, 26.95], [2.7, 0.47, 27.98], [0.03, 0.47, 27.97], [4.06, 5.71, 28.01], [1.36, 5.66, 28.15], [2.79, 4.74, 28.95], [5.34, 4.74, 28.95], [1.37, 2.49, 29.1], [4.06, 7.04, 6.74], [2.69, 11.23, 7.63], [0.02, 11.23, 7.63], [4.06, 10.07, 7.88], [1.35, 10.03, 7.87], [2.72, 8.87, 8.17], [5.4, 8.87, 8.16], [1.35, 6.82, 9.18], [4.06, 8.87, 10.75], [2.68, 6.78, 11.61], [0.03, 6.78, 11.61], [4.05, 11.84, 12.02], [1.35, 11.78, 12.04], [2.73, 10.66, 12.46], [5.38, 10.66, 12.46], [1.35, 8.55, 13.24], [4.05, 10.39, 14.85], [2.68, 8.27, 15.64], [0.03, 8.27, 15.64], [4.05, 7.15, 16.05], [1.35, 7.1, 16.07], [2.73, 12.16, 16.49], [5.38, 12.16, 16.49], [1.35, 10.04, 17.28], [4.05, 11.89, 18.89], [2.68, 9.77, 19.67], [0.03, 9.77, 19.67], [4.05, 8.65, 20.09], [1.35, 8.59, 20.11], [2.73, 7.48, 20.52], [5.38, 7.48, 20.52], [1.35, 11.54, 21.31], [4.05, 7.2, 22.92], [2.68, 11.27, 23.7], [0.03, 11.27, 23.7], [4.05, 10.15, 24.12], [1.35, 10.09, 24.14], [2.73, 8.99, 24.57], [5.38, 8.99, 24.57], [1.36, 6.88, 25.1], [4.06, 8.86, 26.85], [2.67, 6.66, 27.35], [0.04, 6.67, 27.35], [4.07, 11.73, 28.44], [1.36, 11.67, 28.59], [2.81, 10.48, 29.01], [5.32, 10.48, 29.01], [1.36, 8.39, 28.93], [1.36, 11.59, 43.66], [5.4, 1.29, 42.58], [2.73, 1.29, 42.58], [4.07, 3.35, 41.42], [1.36, 1.29, 40.24], [0.01, 11.59, 39.04], [2.71, 11.59, 39.04], [4.06, 1.29, 37.85], [1.36, 11.6, 36.67], [0.01, 1.29, 35.5], [2.71, 1.29, 35.5], [4.06, 3.36, 34.36], [1.36, 1.3, 33.15], [0.04, 11.58, 32.04], [2.69, 11.58, 32.04], [4.07, 1.28, 31.03], [1.36, 3.35, 43.66], [5.4, 5.41, 42.58], [2.73, 5.41, 42.58], [4.07, 7.47, 41.42], [1.36, 5.41, 40.24], [0.01, 3.35, 39.04], [2.71, 3.35, 39.04], [4.06, 5.41, 37.85], [1.36, 3.35, 36.67], [0.01, 5.44, 35.46], [2.71, 5.44, 35.46], [4.06, 7.48, 34.21], [1.36, 5.51, 33.05], [0.03, 3.37, 32.05], [2.7, 3.37, 32.05], [4.07, 5.28, 30.72], [1.36, 7.47, 43.66], [5.4, 9.53, 42.58], [2.73, 9.53, 42.58], [4.07, 11.59, 41.42], [1.36, 9.53, 40.24], [0.01, 7.47, 39.04], [2.71, 7.47, 39.04], [4.06, 9.53, 37.85], [1.36, 7.47, 36.67], [0.01, 9.51, 35.46], [2.71, 9.51, 35.46], [4.06, 11.58, 34.35], [1.36, 9.45, 33.07], [5.4, 7.48, 31.81], [2.73, 7.48, 31.81], [4.07, 9.7, 30.65]], "relaxed_positions_A": [[4.06, 0.86, 6.74], [2.69, 5.05, 7.63], [0.02, 5.05, 7.63], [4.06, 3.89, 7.88], [1.35, 3.85, 7.87], [2.72, 2.69, 8.17], [5.4, 2.68, 8.16], [1.35, 0.64, 9.18], [4.06, 2.69, 10.75], [2.68, 0.6, 11.61], [0.03, 0.6, 11.61], [4.05, 5.66, 12.02], [1.35, 5.6, 12.04], [2.73, 4.48, 12.46], [5.38, 4.48, 12.46], [1.35, 2.37, 13.24], [4.05, 4.21, 14.85], [2.68, 2.09, 15.64], [0.03, 2.09, 15.64], [4.05, 0.97, 16.05], [1.35, 0.92, 16.07], [2.73, 5.98, 16.49], [5.38, 5.98, 16.49], [1.35, 3.86, 17.28], [4.05, 5.7, 18.89], [2.68, 3.59, 19.67], [0.03, 3.59, 19.67], [4.05, 2.47, 20.09], [1.35, 2.41, 20.11], [2.73, 1.29, 20.52], [5.38, 1.29, 20.52], [1.35, 5.36, 21.31], [4.05, 1.02, 22.92], [2.68, 5.08, 23.7], [0.03, 5.08, 23.7], [4.05, 3.96, 24.12], [1.35, 3.91, 24.14], [2.73, 2.81, 24.6], [5.38, 2.81, 24.6], [1.35, 0.62, 25.44], [4.06, 2.56, 26.99], [2.69, 0.44, 27.9], [0.02, 0.44, 27.9], [4.06, 5.71, 28.05], [1.36, 5.67, 28.2], [2.79, 4.76, 29.04], [5.33, 4.76, 29.04], [1.36, 2.48, 29.1], [4.06, 7.04, 6.74], [2.69, 11.23, 7.63], [0.02, 11.23, 7.63], [4.06, 10.07, 7.88], [1.35, 10.03, 7.87], [2.72, 8.87, 8.17], [5.4, 8.87, 8.16], [1.35, 6.82, 9.18], [4.06, 8.87, 10.75], [2.68, 6.78, 11.61], [0.03, 6.78, 11.61], [4.05, 11.84, 12.02], [1.35, 11.78, 12.04], [2.73, 10.66, 12.46], [5.38, 10.66, 12.46], [1.35, 8.55, 13.24], [4.05, 10.39, 14.85], [2.68, 8.27, 15.64], [0.03, 8.27, 15.64], [4.05, 7.15, 16.05], [1.35, 7.1, 16.07], [2.73, 12.16, 16.49], [5.38, 12.16, 16.49], [1.35, 10.04, 17.28], [4.05, 11.89, 18.89], [2.68, 9.77, 19.67], [0.03, 9.77, 19.67], [4.05, 8.65, 20.09], [1.35, 8.59, 20.11], [2.73, 7.48, 20.52], [5.38, 7.48, 20.52], [1.35, 11.54, 21.31], [4.05, 7.2, 22.92], [2.68, 11.27, 23.7], [0.03, 11.27, 23.7], [4.05, 10.15, 24.12], [1.35, 10.09, 24.14], [2.73, 8.99, 24.56], [5.38, 8.99, 24.56], [1.35, 6.87, 25.15], [4.06, 8.84, 26.88], [2.69, 6.65, 27.36], [0.03, 6.65, 27.36], [4.06, 11.71, 28.4], [1.36, 11.66, 28.55], [2.81, 10.48, 29.03], [5.32, 10.48, 29.03], [1.36, 8.39, 28.91], [1.36, 11.58, 43.68], [5.4, 1.28, 42.6], [2.73, 1.28, 42.6], [4.07, 3.34, 41.44], [1.36, 1.28, 40.26], [0.01, 11.58, 39.06], [2.71, 11.59, 39.06], [4.06, 1.28, 37.87], [1.36, 11.59, 36.69], [0.02, 1.28, 35.51], [2.71, 1.28, 35.51], [4.06, 3.36, 34.41], [1.36, 1.29, 33.13], [0.02, 11.58, 32.09], [2.7, 11.58, 32.09], [4.06, 1.28, 31.02], [1.36, 3.34, 43.68], [5.4, 5.4, 42.6], [2.73, 5.4, 42.6], [4.07, 7.46, 41.44], [1.36, 5.4, 40.26], [0.01, 3.34, 39.06], [2.71, 3.34, 39.06], [4.06, 5.4, 37.87], [1.36, 3.34, 36.69], [0.02, 5.44, 35.45], [2.7, 5.44, 35.45], [4.06, 7.47, 34.22], [1.36, 5.51, 33.01], [0.02, 3.36, 32.1], [2.71, 3.36, 32.1], [4.06, 5.25, 30.75], [1.36, 7.46, 43.68], [5.4, 9.52, 42.6], [2.73, 9.52, 42.6], [4.07, 11.58, 41.44], [1.36, 9.52, 40.26], [0.01, 7.46, 39.06], [2.71, 7.46, 39.06], [4.06, 9.53, 37.87], [1.36, 7.47, 36.69], [0.02, 9.49, 35.45], [2.7, 9.49, 35.45], [4.06, 11.57, 34.38], [1.36, 9.44, 33.02], [5.38, 7.48, 31.8], [2.74, 7.49, 31.8], [4.06, 9.73, 30.66]], "largest_force_eV_per_A": 0.016}, "notes_on_the_results": {"warnings": ["The Fermi level has reached r²SCAN's own conduction band, whose carriers hold it back, so the barriers are less sure. The edges are read just behind the relaxed atoms."]}, "run_times": ["structure search with the learned potential PET-MAD and D3 (144 atoms): 275 s on 16 vCPUs (AMD EPYC).", "r²SCAN+rVV10 potentials and edges of a bulk crystal in our DFT code (8 atoms): 5 s on 16 vCPUs (AMD EPYC).", "HSE06 band edges of a bulk crystal in our DFT code (8 atoms): 12 s on 16 vCPUs (AMD EPYC).", "r²SCAN+rVV10 relaxation of a slab in our DFT code, 3 runs (48 to 144 atoms): 118 to 816 s each on 16 vCPUs (Intel Xeon).", "r²SCAN+rVV10 single point of a slab in our DFT code (144 atoms): 289 s on 60 vCPUs (Intel Xeon).", "r²SCAN+rVV10 single point of a slab in our DFT code, 2 runs (48 to 96 atoms): 91 to 304 s each on 16 vCPUs (Intel Xeon)."]}